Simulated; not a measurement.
{"series": "Adsorption of WF6 on α-Al₂O₃(0001), beyond DFT", "what_changes": "how the surface is ended", "about": "These values are gathered from the members' own records, and the series may have further members that aren't given here. A pair of members is compared in the methods that have both. The methods disagree on it if two put it in opposite orders, each by more than any stated margin, and it's otherwise too close to tell if one is within that margin. Signs are counted likewise. A percentage is null where the mean size is within the margin. Agreement between methods doesn't show that they're right.", "quantities": [{"quantity": "adsorption energy, in eV", "methods_and_checks": ["Plane-wave PAW DFT, with one adsorbate in a periodic slab's cell. A learned potential proposed the poses, r²SCAN+rVV10 relaxed the best, and the other functionals took its lowest structure, which they relaxed again on metals and left as it was elsewhere, so another form may be lower in them. Each value is for the lowest structure found in which the adsorbate stays whole, counted from the clean slab and the free adsorbate, and is negative for binding. A member that reacted in every start, or in effect in its lowest structure, is missing. Reactions weren't searched for and no barrier was calculated, so a member with no remark on a lower product may be only metastable too. Members can also differ in their cell, as each one's coverage shows, and unlike surfaces in their slab's thickness and in how fully they're ended. The methods beyond DFT are single points on r²SCAN+rVV10's structures. The RPA takes the whole slab and PBEsol's orbitals, and rSE adds renormalised single excitations. A CCSD(T)-corrected value is RPA+rSE's on the slab, or failing that r²SCAN+rVV10's, plus CCSD(T)'s difference from it on a capped cluster."], "members": [{"member": "bare α-Al₂O₃(0001)", "note": "0.7 per nm²; W bonded to the surface's O at 1.86 Å, with 1 W–F bond much stretched, with 1 Al–O bond of the slab opened; the search also met a lower product of a reaction, at -3.83 eV in r²SCAN+rVV10; in r²SCAN+rVV10 its class is unchecked against measurements; its own record has a doubt; in RPA+rSE its class is unchecked against measurements", "RPA+rSE": -1.89, "RPA": -1.93, "r²SCAN+rVV10": -2.2, "rev-vdW-DF2": -1.85, "RPBE-D3": -1.67, "HSE06-D3": -2.06, "ωB97M-V": -2.13}, {"member": "fluorinated α-Al₂O₃(0001), with 15.3 bridging F per nm²", "note": "0.7 per nm²; no bond to the surface; in r²SCAN+rVV10 its class is unchecked against measurements; in RPA+rSE its class is unchecked against measurements", "RPA+rSE": -0.24, "RPA": -0.18, "r²SCAN+rVV10": -0.28, "rev-vdW-DF2": -0.19, "RPBE-D3": -0.26, "HSE06-D3": -0.35, "ωB97M-V": -0.27}, {"member": "hydroxylated α-Al₂O₃(0001), with 15.3 bridging OH per nm²", "note": "0.7 per nm²; W bonded to the surface's O at 1.83 Å, hydrogen-bonded, with 1 O–H bond of the slab opened; in r²SCAN+rVV10 its class is unchecked against measurements; in RPA+rSE its class is unchecked against measurements", "RPA+rSE": -1.22, "RPA": -1.13, "r²SCAN+rVV10": -1.43, "rev-vdW-DF2": -1.19, "RPBE-D3": -0.93, "HSE06-D3": -1.39, "ωB97M-V": -1.35}], "agreement": {"margin": 0.05, "all methods": {"on_each_member's_sign": {"agree": 3, "disagree": 0}, "on_each_pair's_order": {"agree": 3, "disagree": 0}}, "RPA against RPA+rSE": {"on_each_member's_sign": {"agree": 3, "disagree": 0}, "on_each_pair's_order": {"agree": 3, "disagree": 0}, "mean_difference": 0.0367, "mean_absolute_difference_as_percent_of_the_mean_size": 5.7, "mean_absolute_difference_in_changes_between_members_as_percent_of_their_mean_size": 7.9}, "r²SCAN+rVV10 against RPA+rSE": {"on_each_member's_sign": {"agree": 3, "disagree": 0}, "on_each_pair's_order": {"agree": 3, "disagree": 0}, "mean_difference": -0.187, "mean_absolute_difference_as_percent_of_the_mean_size": 16.7, "mean_absolute_difference_in_changes_between_members_as_percent_of_their_mean_size": 16.4}, "rev-vdW-DF2 against RPA+rSE": {"on_each_member's_sign": {"agree": 3, "disagree": 0}, "on_each_pair's_order": {"agree": 3, "disagree": 0}, "mean_difference": 0.04, "mean_absolute_difference_as_percent_of_the_mean_size": 3.6, "mean_absolute_difference_in_changes_between_members_as_percent_of_their_mean_size": 1.2}, "RPBE-D3 against RPA+rSE": {"on_each_member's_sign": {"agree": 3, "disagree": 0}, "on_each_pair's_order": {"agree": 3, "disagree": 0}, "mean_difference": 0.163, "mean_absolute_difference_as_percent_of_the_mean_size": 15.8, "mean_absolute_difference_in_changes_between_members_as_percent_of_their_mean_size": 18.8}, "HSE06-D3 against RPA+rSE": {"on_each_member's_sign": {"agree": 3, "disagree": 0}, "on_each_pair's_order": {"agree": 3, "disagree": 0}, "mean_difference": -0.15, "mean_absolute_difference_as_percent_of_the_mean_size": 13.4, "mean_absolute_difference_in_changes_between_members_as_percent_of_their_mean_size": 3.6}, "ωB97M-V against RPA+rSE": {"on_each_member's_sign": {"agree": 3, "disagree": 0}, "on_each_pair's_order": {"agree": 3, "disagree": 0}, "mean_difference": -0.133, "mean_absolute_difference_as_percent_of_the_mean_size": 11.9, "mean_absolute_difference_in_changes_between_members_as_percent_of_their_mean_size": 12.7}}}]}